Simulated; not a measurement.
{"material": "P-42₁c Pd₄S(100) on P-43m Cu₃NbSe₄(110)", "family": "metals on semiconductors and insulators", "design": {"substrate": "Cu3NbSe4", "film": "Pd4S", "fit": 1}, "method": "One abrupt interface between two stoichiometric slabs in vacuum, at 0 K, with the film strained to the substrate. Indices are on the axes of each space group's standard setting. Each crystal was relaxed beforehand in r²SCAN+rVV10 in VASP. The learned potential PET-MAD ranked its faces and endings, and with D3 chose the arrangement, and but for magnetic metals and some other magnets set the film's thinning and inner displacements and each slab's far face, which DFT holds as they are. r²SCAN+rVV10 in our DFT code (PAW, 480 eV, dipole correction) relaxed up to 6 Å on each side of the interface, and the same atoms of each slab alone, for up to three pairs of endings. The values are those of the pair with the highest work of separation less the cost of its two cuts, which is the potential's less what the bare slabs gain in DFT. Band edges are those of the unstrained bulk crystals in HSE06, plus any spin–orbit shift from r²SCAN in VASP, lined up by the atoms' potentials in each slab's middle, and followed to the interface along any field there.", "check_against_measurements": {"summary": "The barriers were compared with published measurements on 249 pairs, whatever face was measured and with a pair's two barriers related by its measured gap, and were 0.45 eV off for electrons and 0.53 for holes (root mean square), with the largest misses on wide gaps. Their differences between two substrates under one metal beat predicting none, though for electrons only narrowly without the gaps of over 5 eV, but those between two metals on one substrate didn't: they were 0.44 eV off against 0.38, though 70% of those measured at 0.2 eV or more had the right sign. The works were compared with those of 62 pairs, mostly from liquid drops on ceramics or glass and then raised by 28% (the median by which the solid metals' calculated surface energies exceed their liquids' measured surface tensions), and were 0.76 J/m² too high on average, most of all on nitrides, SiC and diamond, and their differences were worse than predicting none (1.04 against 0.54 J/m²). The dipole is unchecked. Where two metals' barriers were calculated to differ by 0.65 eV or more, the measured difference was typically a third of that, so a ranking of metals is the calculation's, and may not hold in real contacts. The 25 electron barriers that were calculated at 0.6 eV or less, with 1.5 eV or more for holes, were 0.5 eV too low on average. About a fifth of the library was added after this comparison: most of its magnets, ordered alloys and semimetals, every crystal of over 24 atoms, and those with Pr, Nd or a noble gas. Eleven electron barriers with those metals, seven of them Cr's, were then 0.77 eV off, or 0.43 without Cr on BN, which was 2.2 eV too low. Three more were stopped unfinished.", "properties": {"electron barrier": {"bar": "missed, with an error in a change of substrate of 0.63 eV, against a bar of 0.40 and 1.31 for predicting no change", "least_change_taken_as_resolved": "0.65 eV"}, "hole barrier": {"bar": "missed, with an error in a change of substrate of 0.80 eV, against a bar of 0.40 and 1.71 for predicting no change", "least_change_taken_as_resolved": "0.8 eV"}}, "failed": {"a barrier's change between two metals on one substrate": "an error of 0.44 eV, against a bar of 0.40 and 0.38 for predicting no change", "work of separation": "an error in a change of 1.04 J/m², against a bar of 0.45 and 0.54 for predicting no change"}}, "warnings": ["Nothing tests how far the two crystals would react in time, or whether this interface could be grown. Other faces, endings or oxygen contents can give very different values."], "caution": "Some of these results are doubtful; see the notes after them.", "substrate": {"formula": "Cu3NbSe4", "space_group": "P-43m", "lattice_lengths_A": [5.622, 5.622, 5.622], "face": "(110)", "cells_in_the_ending": 1, "outer_planes_before_relaxing": "CuSe, CuNbSe₂ at 2.0 Å (the cut goes through a plane of Cu₂Se₂, and leaves it partly filled, with CuSe)", "on_the_relaxed_bare_face": "each element's outermost atom lies at a depth of 0.0 Å for Se, 1.8 Å for Nb and 2.0 Å for Cu", "hse06_gap_eV": 2.15, "r2scan_rvv10_gap_without_spin_orbit_coupling_eV": 1.51, "spin_orbit_coupling_included": true, "bare_ionisation_energy_eV": 7.1, "bare_electron_affinity_eV": 4.95}, "film": {"formula": "Pd4S", "space_group": "P-42_1c", "lattice_lengths_A": [5.136, 5.136, 5.599], "face": "(100)", "cells_in_the_ending": 1, "outer_planes_before_relaxing": "Pd, Pd₂ at 0.5 Å, Pd at 1.1 Å, S at 1.8 Å", "on_the_relaxed_bare_face": "each element's outermost atom lies at a depth of 0.0 Å for Pd and 1.1 Å for S", "note": "The lattice lengths are the unstrained crystal's, and the bare levels the strained film's.", "bare_work_function_eV": 5.02}, "fit": "3 cells of Pd₄S(100) on 2 of Cu₃NbSe₄(110), with [001] along [001], in 89.4 Å² and 171 atoms; the film is strained by +3.2% and +0.4% in the plane and −1.7% along its normal", "values": {"electron_barrier_eV": 0.79, "hole_barrier_eV": 1.36, "work_of_separation_J_per_m2": 1.63, "shortest_distance_across_A": 2.38, "interface_dipole_eV": -0.73}, "standard_errors": {}, "definitions": {"electron_barrier_eV": "The substrate's conduction edge less the Fermi level.", "hole_barrier_eV": "The Fermi level less the substrate's valence edge.", "work_of_separation_J_per_m2": "The energy to part the interface into two relaxed slabs, with the film still strained.", "shortest_distance_across_A": "The shortest distance between an atom of the substrate and one of the film.", "interface_dipole_eV": "How far joining raises the film's levels against the substrate's, from where a common vacuum level puts them."}, "search": ["the learned potential PET-MAD, with D3's dispersion, relaxed 64 placings of 2 pairs of endings, and has a work of separation of 1.68 J/m² for this one", "Cu₃NbSe₄ ends, before relaxing and in one cell of its face, in CuSe, CuNbSe₂ at 2.0 Å (the cut goes through a plane of Cu₂Se₂, and leaves it partly filled, with CuSe)", "Pd₄S ends, before relaxing and in one cell of its face, in Pd, Pd₂ at 0.5 Å, Pd at 1.1 Å, S at 1.8 Å"], "other_endings": ["in the same DFT with Pd₄S ending in S, Pd at 0.8 Å, Pd₂ at 1.3 Å, Pd at 1.8 Å, which ranks 0.87 J/m² behind: electron barrier 1.36 eV, hole barrier 0.78 eV, dipole −0.80 eV and work of separation 0.75 J/m², with a bare work function of 5.51 eV for Pd₄S and S–Cu nearest across (its joined cell's furthest atom, of Cu, moved 0.41 Å; less sure, for a rearranged bare slab and a slab that may have changed form)"], "bonding": "shortest distance across 2.38 Å (Pd–Se, the film's atom first); contacts within 1.17 times their covalent radii and 0.7 Å of both atoms' shortest: Pd–Se 16.8 per nm² at 2.38–3.00 Å, Pd–Cu 12.3 per nm² at 2.50–2.91 Å, Pd–Nb 6.7 per nm² at 2.75–3.21 Å", "structure": {"cell_A": [[5.622, 0.0, 0.0], [0.0, 15.902, 0.0], [0.0, 0.0, 50.4]], "symbols": "Se Cu Cu Nb Se Se Se Cu Cu Se Cu Nb Se Se Se Cu Cu Se Cu Nb Se Se Se Cu Cu Se Cu Nb Se Se Se Cu Cu Se Cu Nb Se Se Se Cu Cu Se Cu Nb Se Se Cu Se Se Cu Cu Nb Se Se Se Cu Cu Se Cu Nb Se Se Se Cu Cu Se Cu Nb Se Se Se Cu Cu Se Cu Nb Se Se Se Cu Cu Se Cu Nb Se Se Se Cu Cu Se Cu Nb Se Se Cu Se S Pd Pd Pd Pd S Pd Pd Pd Pd S Pd Pd Pd Pd S Pd Pd Pd Pd S Pd Pd Pd Pd S Pd Pd Pd Pd S Pd Pd Pd Pd S Pd Pd Pd Pd S Pd Pd Pd Pd S Pd Pd Pd Pd S Pd Pd Pd Pd S Pd Pd Pd Pd S Pd Pd Pd Pd S Pd Pd Pd Pd S Pd Pd Pd Pd", "substrate_atoms": 96, "positions_from_the_learned_potential_A": [[4.3, 8.19, 7.4], [3.05, 2.12, 7.9], [0.01, 7.99, 9.42], [2.81, 7.94, 9.37], [1.38, 2.06, 9.51], [1.4, 6.0, 9.37], [4.23, 3.98, 11.39], [2.76, 5.95, 11.37], [2.85, 1.96, 11.43], [4.21, 7.91, 11.39], [0.0, 3.98, 13.38], [2.81, 3.98, 13.38], [1.4, 5.98, 13.38], [1.4, 1.98, 13.38], [4.23, 0.0, 15.36], [2.81, 1.99, 15.37], [2.81, 5.96, 15.37], [4.23, 3.98, 15.38], [0.0, 0.0, 17.36], [2.81, 0.0, 17.36], [1.4, 2.0, 17.36], [1.4, 5.95, 17.36], [4.23, 3.98, 19.34], [2.81, 5.96, 19.35], [2.81, 1.99, 19.35], [4.23, 0.0, 19.36], [0.0, 3.98, 21.34], [2.81, 3.98, 21.34], [1.4, 5.98, 21.34], [1.4, 1.98, 21.34], [4.23, 0.0, 23.31], [2.81, 1.99, 23.32], [2.81, 5.96, 23.32], [4.23, 3.98, 23.34], [0.0, 0.0, 25.31], [2.81, 0.0, 25.31], [1.4, 2.0, 25.31], [1.4, 5.95, 25.31], [4.18, 3.91, 27.37], [2.84, 5.88, 27.26], [2.79, 1.99, 27.32], [4.25, 0.0, 27.31], [5.55, 3.75, 29.36], [2.8, 3.98, 29.45], [1.11, 5.82, 28.94], [1.42, 1.84, 29.32], [2.53, 7.89, 29.19], [3.93, 5.98, 30.66], [4.3, 0.24, 7.4], [3.05, 10.07, 7.9], [0.01, 0.03, 9.42], [2.81, 15.9, 9.37], [1.38, 10.01, 9.51], [1.4, 13.95, 9.37], [4.23, 11.93, 11.39], [2.76, 13.9, 11.37], [2.85, 9.91, 11.43], [4.21, 15.86, 11.39], [0.0, 11.93, 13.38], [2.81, 11.93, 13.38], [1.4, 13.93, 13.38], [1.4, 9.93, 13.38], [4.23, 7.95, 15.36], [2.81, 9.94, 15.37], [2.81, 13.91, 15.37], [4.23, 11.93, 15.38], [0.0, 7.95, 17.36], [2.81, 7.95, 17.36], [1.4, 9.95, 17.36], [1.4, 13.9, 17.36], [4.23, 11.93, 19.34], [2.81, 13.91, 19.35], [2.81, 9.94, 19.35], [4.23, 7.95, 19.36], [0.0, 11.93, 21.34], [2.81, 11.93, 21.34], [1.4, 13.93, 21.34], [1.4, 9.93, 21.34], [4.23, 7.95, 23.31], [2.81, 9.94, 23.32], [2.81, 13.91, 23.32], [4.23, 11.93, 23.34], [0.0, 7.95, 25.31], [2.81, 7.95, 25.31], [1.4, 9.95, 25.31], [1.4, 13.9, 25.31], [4.16, 11.84, 27.15], [2.93, 13.86, 27.17], [2.74, 9.91, 27.35], [4.23, 7.93, 27.35], [0.01, 12.03, 28.96], [2.82, 11.99, 29.26], [1.4, 14.02, 29.05], [1.31, 10.0, 29.34], [2.69, 15.81, 30.12], [4.46, 11.89, 31.13], [0.42, 8.71, 43.0], [4.23, 9.81, 42.0], [1.38, 10.51, 41.88], [2.19, 7.87, 41.71], [5.03, 7.17, 41.58], [3.18, 6.06, 40.67], [5.61, 9.31, 39.78], [2.82, 9.38, 39.38], [1.37, 6.64, 39.19], [4.28, 6.89, 38.85], [1.01, 8.57, 37.93], [4.64, 9.97, 37.29], [1.83, 10.41, 36.87], [2.87, 7.75, 36.7], [5.6, 7.27, 36.38], [3.82, 5.88, 35.46], [0.12, 9.69, 34.79], [2.98, 9.31, 34.29], [1.94, 6.66, 34.26], [4.83, 7.08, 33.66], [1.08, 8.5, 33.05], [4.97, 9.7, 32.13], [2.18, 10.5, 31.73], [2.93, 7.84, 31.77], [0.42, 7.1, 31.06], [0.42, 14.01, 43.0], [4.23, 15.11, 42.0], [1.38, 15.81, 41.88], [2.19, 13.17, 41.71], [5.03, 12.47, 41.58], [3.18, 11.36, 40.67], [5.61, 14.61, 39.78], [2.82, 14.68, 39.38], [1.37, 11.94, 39.19], [4.28, 12.19, 38.85], [1.01, 13.87, 37.93], [4.64, 15.27, 37.29], [1.83, 15.71, 36.87], [2.87, 13.05, 36.7], [5.59, 12.6, 36.36], [3.74, 11.16, 35.53], [5.47, 15.12, 34.68], [2.7, 14.52, 34.45], [1.82, 11.85, 34.21], [4.65, 12.38, 33.72], [0.9, 13.73, 33.25], [3.79, 15.73, 32.38], [0.91, 15.72, 32.09], [2.59, 13.38, 31.74], [4.85, 14.38, 30.26], [0.42, 3.41, 43.0], [4.23, 4.51, 42.0], [1.38, 5.21, 41.88], [2.19, 2.57, 41.71], [5.03, 1.87, 41.58], [3.18, 0.76, 40.67], [5.61, 4.01, 39.78], [2.82, 4.08, 39.38], [1.37, 1.34, 39.19], [4.28, 1.59, 38.85], [1.01, 3.27, 37.93], [4.64, 4.67, 37.29], [1.83, 5.11, 36.87], [2.87, 2.45, 36.7], [5.6, 2.0, 36.38], [3.77, 0.62, 35.52], [0.07, 4.51, 34.69], [2.93, 3.97, 34.36], [1.91, 1.31, 34.25], [4.75, 1.92, 33.66], [1.01, 3.18, 33.1], [4.75, 4.05, 31.89], [1.92, 5.0, 31.95], [2.58, 2.21, 31.63], [4.9, 1.44, 30.52]], "relaxed_positions_A": [[4.3, 8.19, 7.4], [3.05, 2.12, 7.9], [0.01, 7.99, 9.42], [2.81, 7.94, 9.37], [1.38, 2.06, 9.51], [1.4, 6.0, 9.37], [4.23, 3.98, 11.39], [2.76, 5.95, 11.37], [2.85, 1.96, 11.43], [4.21, 7.91, 11.39], [0.0, 3.98, 13.38], [2.81, 3.98, 13.38], [1.4, 5.98, 13.38], [1.4, 1.98, 13.38], [4.23, 0.0, 15.36], [2.81, 1.99, 15.37], [2.81, 5.96, 15.37], [4.23, 3.98, 15.38], [0.0, 0.0, 17.36], [2.81, 0.0, 17.36], [1.4, 2.0, 17.36], [1.4, 5.95, 17.36], [4.23, 3.98, 19.34], [2.81, 5.96, 19.35], [2.81, 1.99, 19.35], [4.23, 0.0, 19.36], [0.0, 3.98, 21.34], [2.81, 3.98, 21.34], [1.4, 5.98, 21.34], [1.4, 1.98, 21.34], [4.23, 0.0, 23.31], [2.81, 1.99, 23.32], [2.81, 5.96, 23.32], [4.23, 3.98, 23.34], [0.0, 0.0, 25.31], [2.81, 0.0, 25.31], [1.4, 2.0, 25.31], [1.4, 5.95, 25.31], [4.2, 3.92, 27.38], [2.84, 5.89, 27.27], [2.81, 2.01, 27.31], [4.25, 0.0, 27.3], [5.56, 3.75, 29.4], [2.85, 3.92, 29.51], [1.13, 5.8, 28.97], [1.4, 1.83, 29.29], [2.44, 7.91, 29.24], [3.95, 6.01, 30.65], [4.3, 0.24, 7.4], [3.05, 10.07, 7.9], [0.01, 0.03, 9.42], [2.81, 15.9, 9.37], [1.38, 10.01, 9.51], [1.4, 13.95, 9.37], [4.23, 11.93, 11.39], [2.76, 13.9, 11.37], [2.85, 9.91, 11.43], [4.21, 15.86, 11.39], [0.0, 11.93, 13.38], [2.81, 11.93, 13.38], [1.4, 13.93, 13.38], [1.4, 9.93, 13.38], [4.23, 7.95, 15.36], [2.81, 9.94, 15.37], [2.81, 13.91, 15.37], [4.23, 11.93, 15.38], [0.0, 7.95, 17.36], [2.81, 7.95, 17.36], [1.4, 9.95, 17.36], [1.4, 13.9, 17.36], [4.23, 11.93, 19.34], [2.81, 13.91, 19.35], [2.81, 9.94, 19.35], [4.23, 7.95, 19.36], [0.0, 11.93, 21.34], [2.81, 11.93, 21.34], [1.4, 13.93, 21.34], [1.4, 9.93, 21.34], [4.23, 7.95, 23.31], [2.81, 9.94, 23.32], [2.81, 13.91, 23.32], [4.23, 11.93, 23.34], [0.0, 7.95, 25.31], [2.81, 7.95, 25.31], [1.4, 9.95, 25.31], [1.4, 13.9, 25.31], [4.16, 11.84, 27.15], [2.91, 13.87, 27.18], [2.74, 9.88, 27.37], [4.22, 7.93, 27.35], [-0.0, 12.08, 28.97], [2.82, 12.0, 29.27], [1.42, 14.04, 29.09], [1.28, 10.04, 29.33], [2.65, 15.82, 30.2], [4.45, 11.85, 31.14], [0.44, 8.72, 43.02], [4.25, 9.81, 42.03], [1.4, 10.52, 41.91], [2.21, 7.87, 41.74], [5.05, 7.18, 41.61], [3.2, 6.07, 40.7], [5.63, 9.31, 39.81], [2.85, 9.38, 39.41], [1.39, 6.64, 39.22], [4.3, 6.89, 38.88], [1.03, 8.58, 37.96], [4.67, 9.98, 37.31], [1.85, 10.41, 36.9], [2.89, 7.76, 36.73], [5.65, 7.28, 36.39], [3.82, 5.89, 35.5], [0.17, 9.7, 34.84], [3.01, 9.33, 34.32], [1.96, 6.65, 34.26], [4.84, 7.12, 33.69], [1.11, 8.5, 33.09], [4.99, 9.7, 32.18], [2.21, 10.48, 31.73], [2.93, 7.83, 31.8], [0.46, 7.07, 31.09], [0.44, 14.02, 43.02], [4.25, 15.11, 42.03], [1.4, 15.82, 41.91], [2.21, 13.17, 41.74], [5.05, 12.48, 41.61], [3.2, 11.37, 40.7], [5.63, 14.61, 39.81], [2.85, 14.69, 39.41], [1.39, 11.94, 39.22], [4.3, 12.19, 38.88], [1.03, 13.88, 37.96], [4.67, 15.28, 37.31], [1.85, 15.71, 36.9], [2.89, 13.06, 36.73], [5.63, 12.6, 36.38], [3.78, 11.17, 35.56], [5.51, 15.1, 34.74], [2.73, 14.53, 34.48], [1.84, 11.87, 34.23], [4.68, 12.36, 33.73], [0.91, 13.74, 33.26], [3.79, 15.74, 32.42], [0.86, 15.72, 32.08], [2.61, 13.36, 31.76], [4.78, 14.36, 30.22], [0.44, 3.42, 43.02], [4.25, 4.51, 42.03], [1.4, 5.22, 41.91], [2.21, 2.57, 41.74], [5.05, 1.88, 41.61], [3.2, 0.76, 40.7], [5.63, 4.01, 39.81], [2.85, 4.08, 39.41], [1.39, 1.34, 39.22], [4.3, 1.59, 38.88], [1.03, 3.28, 37.96], [4.67, 4.68, 37.31], [1.85, 5.11, 36.9], [2.89, 2.46, 36.73], [5.66, 2.0, 36.37], [3.78, 0.62, 35.57], [0.04, 4.53, 34.69], [2.89, 3.97, 34.39], [1.91, 1.32, 34.26], [4.73, 1.92, 33.7], [0.98, 3.16, 33.13], [4.72, 4.06, 31.89], [1.94, 4.94, 31.9], [2.57, 2.19, 31.65], [4.85, 1.44, 30.48]], "largest_force_eV_per_A": 0.029}, "notes_on_the_results": {"known_limit": "No atom of Cu₃NbSe₄ moved so far in the joined cell, so that slab may have rearranged differently there, or not at all. Against measurements of liquid metals on crystals with a gap, this method's works of separation did worse than predicting no change. They are those of ideal, clean faces, and can be many times the measured ones, above all on diamond, SiC and nitrides.", "warnings": ["Cu₃NbSe₄'s bare levels, and so the dipole, are those of its partly filled plane, and may be far from a real surface's. So may the line-up, where the crystals hardly bond.", "The joined cell has rearranged, moving an atom of Cu in Cu₃NbSe₄ by 2.8 Å and an atom of Pd in Pd₄S by 2.2 Å, and another search could end elsewhere.", "The crystals have begun to react or mix, and the values include that. These atoms have lost at least half of their shortest bonds to their own crystal, and are bonded to the other: 2 Pd of Pd₄S (from S to Se).", "Alone, the slab of Cu₃NbSe₄ has rearranged, moving an atom of Cu by 3.9 Å, much as in the joined cell. Its bare levels are that slab's, and the work is measured against it.", "In the joined cell, through much of the slab of Pd₄S, some distances between neighbours have changed by about 0.5 Å beyond any strain, so it may no longer have the structure that is named."]}, "run_times": ["structure search with the learned potential PET-MAD and D3 (171 atoms): 793 s on 16 vCPUs (AMD EPYC).", "r²SCAN+rVV10 potentials and edges of a bulk crystal in our DFT code (8 atoms): 6 s on 16 vCPUs (AMD EPYC).", "HSE06 band edges of a bulk crystal in our DFT code (8 atoms): 23 s on 16 vCPUs (AMD EPYC).", "r²SCAN+rVV10 relaxation of a slab in our DFT code, 5 runs (75 to 171 atoms): 104 to 4,925 s each on 16 vCPUs (Intel Xeon).", "r²SCAN+rVV10 single point of a slab in our DFT code, 5 runs (75 to 171 atoms): 98 to 979 s each on 16 vCPUs (Intel Xeon)."]}